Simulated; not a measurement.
{"series": "Reactions with Al(N(CH3)2)3 in the gas: exchange of ligands, by its Al–N(CH3)2, at a precursor's F", "what_changes": "the precursor, which may be a fragment of one or the product of its earlier exchanges, and may never have been made", "about": "These values are gathered from the members' own records, and the series may have further members that aren't given here. A pair of members is compared in the methods that have both. The methods disagree on it if two put it in opposite orders, each by more than any stated margin, and it's otherwise too close to tell if one is within that margin. Signs are counted likewise. A percentage is null where the mean size is within the margin. Agreement between methods doesn't show that they're right.", "quantities": [{"quantity": "the reaction's enthalpy at 298 K, in kJ/mol", "methods_and_checks": ["Single points in def2-TZVPD in PySCF, on ωB97X-D3(BJ) structures (or in a few cases ωB97X-V's) that the learned potential OrbMol-v2 proposed, with harmonic thermal terms. Each is one reaction of free molecules in the gas, which was listed by rule, and the pair may react faster in another way. Against measurements on small molecules, ωB97M-V missed three of our five marks. Its reaction enthalpies are off by 7 kJ/mol on average (8%) in 27 cases with no transition metal, which passed, and by 20 (24%) in 14 with one, which missed. Its 16 rates of abstraction are off threefold on average, which passed. Its 12 other rates are off twentyfold, and their changes between like cases by 106%, which missed. The worst are its only two of transition metals: Ti(NMe2)4 with NH3 is ten million times too slow, for no known reason, and Fe(CO)4 with H2, which changes spin, 20,000 times too fast. Its 20 activation energies are off by 7 kJ/mol (42%), which missed. In that order CCSD(T), which lacks that Ti case, is off by 6%, 16%, elevenfold, eightfold and 21%. Four more cases have no calculated rate. Nearly all the rates are of silanes and germanes, and none is of Mo, W, Ru, Rh or Ir, nor of an exchange between centres, a silylation, an addition to an oxo or a transfer of O."], "members": [{"member": "AlF3 + Al(N(CH3)2)3 → Al(N(CH3)2)F2 + Al(N(CH3)2)2F", "note": "Its own record has doubts.", "ωB97M-V": -25.2, "PW6B95-D3(BJ)": -25.5, "PBE0-D3(BJ)": -25.9, "r²SCAN-D4": -25.8}, {"member": "GaF3 + Al(N(CH3)2)3 → Ga(N(CH3)2)F2 + Al(N(CH3)2)2F", "note": "Its own record has doubts.", "ωB97M-V": -81.6, "PW6B95-D3(BJ)": -81.8, "PBE0-D3(BJ)": -81.6, "r²SCAN-D4": -82.6}, {"member": "HfF4 + Al(N(CH3)2)3 → Hf(N(CH3)2)F3 + Al(N(CH3)2)2F", "note": "Its own record has doubts.", "ωB97M-V": 0.6, "PW6B95-D3(BJ)": -2.7, "PBE0-D3(BJ)": -2.4, "r²SCAN-D4": -0.5}, {"member": "InF3 + Al(N(CH3)2)3 → In(N(CH3)2)F2 + Al(N(CH3)2)2F", "note": "Its own record has doubts.", "ωB97M-V": -74.0, "PW6B95-D3(BJ)": -74.9, "PBE0-D3(BJ)": -74.9, "r²SCAN-D4": -73.6}, {"member": "IrF6 + Al(N(CH3)2)3 → Ir(N(CH3)2)F5 + Al(N(CH3)2)2F (IrF6 as a quartet)", "note": "Its own record has doubts.", "ωB97M-V": -294.5, "PW6B95-D3(BJ)": -289.1, "PBE0-D3(BJ)": -275.0, "r²SCAN-D4": -251.7}, {"member": "MoF5 + Al(N(CH3)2)3 → Mo(N(CH3)2)F4 + Al(N(CH3)2)2F", "note": "Its own record has doubts.", "ωB97M-V": -152.3, "PW6B95-D3(BJ)": -159.8, "PBE0-D3(BJ)": -156.8, "r²SCAN-D4": -153.3}, {"member": "MoF6 + Al(N(CH3)2)3 → Mo(N(CH3)2)F5 + Al(N(CH3)2)2F", "note": "Its own record has doubts.", "ωB97M-V": -113.6, "PW6B95-D3(BJ)": -125.4, "PBE0-D3(BJ)": -117.9, "r²SCAN-D4": -112.5}, {"member": "MoO2F2 + Al(N(CH3)2)3 → MoO2(N(CH3)2)F + Al(N(CH3)2)2F", "note": "Its own record has doubts.", "ωB97M-V": -84.7, "PW6B95-D3(BJ)": -90.9, "PBE0-D3(BJ)": -90.6, "r²SCAN-D4": -87.3}, {"member": "MoOF4 + Al(N(CH3)2)3 → MoO(N(CH3)2)F3 + Al(N(CH3)2)2F", "note": "Its own record has doubts.", "ωB97M-V": -94.2, "PW6B95-D3(BJ)": -103.9, "PBE0-D3(BJ)": -101.4, "r²SCAN-D4": -95.6}, {"member": "NbF5 + Al(N(CH3)2)3 → Nb(N(CH3)2)F4 + Al(N(CH3)2)2F", "note": "Its own record has doubts.", "ωB97M-V": -60.0, "PW6B95-D3(BJ)": -65.8, "PBE0-D3(BJ)": -63.0, "r²SCAN-D4": -59.3}, {"member": "PtF6 + Al(N(CH3)2)3 → Pt(N(CH3)2)F5 + Al(N(CH3)2)2F (PtF6 as a triplet)", "note": "Its own record has doubts.", "ωB97M-V": -432.1, "PW6B95-D3(BJ)": -421.9, "PBE0-D3(BJ)": -407.1, "r²SCAN-D4": -379.1}, {"member": "ReF6 + Al(N(CH3)2)3 → Re(N(CH3)2)F5 + Al(N(CH3)2)2F", "note": "Its own record has doubts.", "ωB97M-V": -180.4, "PW6B95-D3(BJ)": -188.6, "PBE0-D3(BJ)": -184.1, "r²SCAN-D4": -180.9}, {"member": "RhF6 + Al(N(CH3)2)3 → Rh(N(CH3)2)F5 + Al(N(CH3)2)2F (RhF6 as a quartet)", "note": "Its own record has doubts.", "ωB97M-V": -401.6, "PW6B95-D3(BJ)": -387.4, "PBE0-D3(BJ)": -370.0, "r²SCAN-D4": -322.2}, {"member": "RuF5 + Al(N(CH3)2)3 → Ru(N(CH3)2)F4 + Al(N(CH3)2)2F (RuF5 as a quartet)", "note": "Its own record has doubts.", "ωB97M-V": -256.7, "PW6B95-D3(BJ)": -260.4, "PBE0-D3(BJ)": -247.4, "r²SCAN-D4": -227.1}, {"member": "RuOF4 + Al(N(CH3)2)3 → RuO(N(CH3)2)F3 + Al(N(CH3)2)2F", "note": "Its own record has doubts.", "ωB97M-V": -204.2, "PW6B95-D3(BJ)": -215.6, "PBE0-D3(BJ)": -211.7, "r²SCAN-D4": -210.6}, {"member": "SiF4 + Al(N(CH3)2)3 → SiF3N(CH3)2 + Al(N(CH3)2)2F", "ωB97M-V": -40.1, "PW6B95-D3(BJ)": -39.6, "PBE0-D3(BJ)": -40.2, "r²SCAN-D4": -37.1}, {"member": "TaF5 + Al(N(CH3)2)3 → Ta(N(CH3)2)F4 + Al(N(CH3)2)2F", "note": "Its own record has doubts.", "ωB97M-V": -52.8, "PW6B95-D3(BJ)": -57.3, "PBE0-D3(BJ)": -54.6, "r²SCAN-D4": -50.9}, {"member": "TiF4 + Al(N(CH3)2)3 → Ti(N(CH3)2)F3 + Al(N(CH3)2)2F", "note": "Its own record has doubts.", "ωB97M-V": -31.0, "PW6B95-D3(BJ)": -37.0, "PBE0-D3(BJ)": -34.1, "r²SCAN-D4": -32.7}, {"member": "WF6 + Al(N(CH3)2)3 → W(N(CH3)2)F5 + Al(N(CH3)2)2F", "note": "Its own record has doubts.", "ωB97M-V": -83.1, "PW6B95-D3(BJ)": -92.5, "PBE0-D3(BJ)": -87.4, "r²SCAN-D4": -83.9}, {"member": "WOF4 + Al(N(CH3)2)3 → WO(N(CH3)2)F3 + Al(N(CH3)2)2F", "note": "Its own record has doubts.", "ωB97M-V": -74.4, "PW6B95-D3(BJ)": -82.6, "PBE0-D3(BJ)": -81.2, "r²SCAN-D4": -76.2}, {"member": "ZrF4 + Al(N(CH3)2)3 → Zr(N(CH3)2)F3 + Al(N(CH3)2)2F", "note": "Its own record has doubts.", "ωB97M-V": -0.6, "PW6B95-D3(BJ)": -5.1, "PBE0-D3(BJ)": -4.7, "r²SCAN-D4": -3.1}], "agreement": {"margin": 4.0, "all methods": {"on_each_member's_sign": {"agree": 19, "disagree": 0, "too_close_to_tell": 2}, "on_each_pair's_order": {"agree": 203, "disagree": 0, "too_close_to_tell": 7}}, "PW6B95-D3(BJ) against ωB97M-V": {"on_each_member's_sign": {"agree": 19, "disagree": 0, "too_close_to_tell": 2}, "on_each_pair's_order": {"agree": 203, "disagree": 0, "too_close_to_tell": 7}, "mean_difference": -3.4, "mean_absolute_difference_as_percent_of_the_mean_size": 4.8, "mean_absolute_difference_in_changes_between_members_as_percent_of_their_mean_size": 5.6}, "PBE0-D3(BJ) against ωB97M-V": {"on_each_member's_sign": {"agree": 19, "disagree": 0, "too_close_to_tell": 2}, "on_each_pair's_order": {"agree": 204, "disagree": 0, "too_close_to_tell": 6}, "mean_difference": 1.17, "mean_absolute_difference_as_percent_of_the_mean_size": 5.3, "mean_absolute_difference_in_changes_between_members_as_percent_of_their_mean_size": 7.8}, "r²SCAN-D4 against ωB97M-V": {"on_each_member's_sign": {"agree": 19, "disagree": 0, "too_close_to_tell": 2}, "on_each_pair's_order": {"agree": 205, "disagree": 0, "too_close_to_tell": 5}, "mean_difference": 9.07, "mean_absolute_difference_as_percent_of_the_mean_size": 8.5, "mean_absolute_difference_in_changes_between_members_as_percent_of_their_mean_size": 14.5}}}, {"quantity": "the enthalpy of the fastest path's highest saddle over the free reactants at 298 K, in kJ/mol", "methods_and_checks": ["Single points in def2-TZVPD in PySCF, on ωB97X-D3(BJ) structures (or in a few cases ωB97X-V's) that the learned potential OrbMol-v2 proposed, with harmonic thermal terms. Each is one reaction of free molecules in the gas, which was listed by rule, and the pair may react faster in another way. Against measurements on small molecules, ωB97M-V missed three of our five marks. Its reaction enthalpies are off by 7 kJ/mol on average (8%) in 27 cases with no transition metal, which passed, and by 20 (24%) in 14 with one, which missed. Its 16 rates of abstraction are off threefold on average, which passed. Its 12 other rates are off twentyfold, and their changes between like cases by 106%, which missed. The worst are its only two of transition metals: Ti(NMe2)4 with NH3 is ten million times too slow, for no known reason, and Fe(CO)4 with H2, which changes spin, 20,000 times too fast. Its 20 activation energies are off by 7 kJ/mol (42%), which missed. In that order CCSD(T), which lacks that Ti case, is off by 6%, 16%, elevenfold, eightfold and 21%. Four more cases have no calculated rate. Nearly all the rates are of silanes and germanes, and none is of Mo, W, Ru, Rh or Ir, nor of an exchange between centres, a silylation, an addition to an oxo or a transfer of O."], "members": [{"member": "MoF5 + Al(N(CH3)2)3 → Mo(N(CH3)2)F4 + Al(N(CH3)2)2F", "note": "Its own record has doubts.", "ωB97M-V": -183.1, "PW6B95-D3(BJ)": -191.0, "PBE0-D3(BJ)": -177.7, "r²SCAN-D4": -194.2}, {"member": "MoF6 + Al(N(CH3)2)3 → Mo(N(CH3)2)F5 + Al(N(CH3)2)2F", "note": "Its own record has doubts.", "ωB97M-V": -5.5, "PW6B95-D3(BJ)": -32.6, "PBE0-D3(BJ)": -25.0, "r²SCAN-D4": -47.5}, {"member": "RuOF4 + Al(N(CH3)2)3 → RuO(N(CH3)2)F3 + Al(N(CH3)2)2F", "note": "Its own record has doubts.", "ωB97M-V": -12.6, "PW6B95-D3(BJ)": -19.1, "PBE0-D3(BJ)": -15.7, "r²SCAN-D4": -30.6}, {"member": "WF6 + Al(N(CH3)2)3 → W(N(CH3)2)F5 + Al(N(CH3)2)2F", "note": "Its own record has doubts.", "ωB97M-V": 0.7, "PW6B95-D3(BJ)": -11.8, "PBE0-D3(BJ)": -4.2, "r²SCAN-D4": -17.5}], "agreement": {"margin": 4.0, "all methods": {"on_each_member's_sign": {"agree": 3, "disagree": 0, "too_close_to_tell": 1}, "on_each_pair's_order": {"agree": 5, "disagree": 1}}, "PW6B95-D3(BJ) against ωB97M-V": {"on_each_member's_sign": {"agree": 3, "disagree": 0, "too_close_to_tell": 1}, "on_each_pair's_order": {"agree": 5, "disagree": 1}, "mean_difference": -13.5, "mean_absolute_difference_as_percent_of_the_mean_size": 26.7, "mean_absolute_difference_in_changes_between_members_as_percent_of_their_mean_size": 11.9}, "PBE0-D3(BJ) against ωB97M-V": {"on_each_member's_sign": {"agree": 3, "disagree": 0, "too_close_to_tell": 1}, "on_each_pair's_order": {"agree": 5, "disagree": 1}, "mean_difference": -5.52, "mean_absolute_difference_as_percent_of_the_mean_size": 16.3, "mean_absolute_difference_in_changes_between_members_as_percent_of_their_mean_size": 13.7}, "r²SCAN-D4 against ωB97M-V": {"on_each_member's_sign": {"agree": 3, "disagree": 0, "too_close_to_tell": 1}, "on_each_pair's_order": {"agree": 5, "disagree": 1}, "mean_difference": -22.3, "mean_absolute_difference_as_percent_of_the_mean_size": 44.2, "mean_absolute_difference_in_changes_between_members_as_percent_of_their_mean_size": 16.6}}}]}